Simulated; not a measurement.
{"formula": "FrCr5Se8", "space_group": "C2/m", "property": "magnetic ground state among collinear orders", "method": {"name": "r²SCAN", "program": "dft", "known_error": "On insulators without a U in our tests, it told rightly whether a magnet has a net moment or is an antiferromagnet in 124 of 135, missed measured ordered moments by 0.4 μB on average, and gave an order to 9 of 22 that really have none."}, "notes": ["The moments are spins alone, and a site's is that within a sphere whose radius is about 0.4 of its atom's shortest bond.", "A label such as Cr1 counts that element's sites, in the structure's order.", "The values with spin–orbit coupling rest on a further run, with no atom moved and the spins started along c. All the others leave it out.", "Nearly all the compounds of Fr from which the hull is built are copies of like elements' compounds, so a missing competing phase is likelier than usual."], "caution": "Some of these results are doubtful; see the notes after them.", "structure": {"cell": {"a": 19.078, "b": 3.703, "c": 9.276, "beta": 104.78}, "sites": [["Fr", "2a", 0, 0, 0], ["Cr", "2d", 0, 0.5, 0.5], ["Cr", "4i", 0.16, 0, 0.4827], ["Cr", "4i", 0.2051, 0, 0.8341], ["Se", "4i", 0.0758, 0, 0.6512], ["Se", "4i", 0.2606, 0, 0.3419], ["Se", "4i", 0.3273, 0, 0.013], ["Se", "4i", 0.4114, 0, 0.6627]], "relaxed_in": "r²SCAN", "starting_structure": "a guess, made by putting other elements into another crystal's structure, with its cell estimated from like compounds, by learned potentials and a fit to DFT's volumes"}, "values": {"magnetic_order": "ferromagnetic", "kind_of_order_is_decided_in_this_method": false, "net_moment_μB_per_formula_unit": 15.0, "magnetisation_T": 0.55, "site_moments_μB": {"Cr1": 2.93, "Cr2": 2.94, "Cr3": 2.96, "Se1": -0.12, "Se2": -0.09, "Se3": -0.16, "Se4": -0.12}, "with_spin_orbit": {"sizes_of_spin_moments_μB": {"Cr": 2.95, "Se": 0.12}, "net_spin_moment_μB_per_formula_unit": 15.0}, "without_it_on_the_same_k_points": {"sizes_of_spin_moments_μB": {"Cr": 2.95, "Se": 0.12}, "net_spin_moment_μB_per_formula_unit": 15.0}, "list_of_orders": [{"order": "parallel spins", "energy_meV_per_magnetic_atom": 0}, {"order": "spins opposed in all of the Cr2–Cr3 pairs at 3.15 Å, all of the Cr2–Cr2 pairs at 3.84 Å, all of the Cr1–Cr3 pairs at 4.71 Å and all of the Cr2–Cr3 pairs at 4.86 Å", "energy_meV_per_magnetic_atom": 4.4}, {"order": "spins opposed in none of the Cr2–Cr3 pairs at 3.15 Å, all of the Cr2–Cr2 pairs at 3.84 Å, none of the Cr1–Cr3 pairs at 4.71 Å and none of the Cr2–Cr3 pairs at 4.86 Å", "energy_meV_per_magnetic_atom": 6.9}]}, "ground_state": {"method": "r²SCAN", "program": "dft", "energy_above_hull_meV_per_atom": 0}, "notes_on_the_results": {"notes": ["By their coarse meshes of k-points, the list's energies can be several meV off.", "The magnetic order is undecided, since the lowest states are too close to rank with confidence. One of them has opposed spins and no net moment, and the values are for another.", "This is the lowest state found from 33 collinear starts. The list's distances and energies, per Cr, are from rougher runs with fewer k-points, on the structure relaxed from parallel spins. With the two compared states relaxed and with the full k-points, the best other state lies 0.3 meV per Cr higher. The gap depends on the order: in r²SCAN and on the same k-points, another state, with opposed spins and no net moment, has a gap that is 0.45 eV wider. The list leaves out further states, from +9.7 up.", "Without a U, the gap in r²SCAN of a compound with moments on an open d shell can be several times too narrow."]}}